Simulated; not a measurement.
{"series": "Wet etching by HF₂⁻, with 3 further water molecules: Si–N(SiH₃)₂, with NH₂ or F on the centre", "what_changes": "the number of F groups on the centre", "about": "These values are gathered from the members' own records, and the series may have further members that aren't given here. A pair of members is compared in the methods that have both. The methods disagree on it if two put it in opposite orders, each by more than any stated margin, and it's otherwise too close to tell if one is within that margin. Signs are counted likewise. A percentage is null where the mean size is within the margin. Agreement between methods doesn't show that they're right.", "quantities": [{"quantity": "the free-energy barrier at 25 °C, in kJ/mol, as the largest rise from the separate reactants, their complex or an intermediate", "methods_and_checks": ["Each cluster is a free molecule, whose name gives the bond that breaks after a dash, or as atoms 1 and 2 of its SMILES, and one step's rate isn't a film's etch rate. The functionals' values are def2-TZVPD single points by PySCF 2.15.1, in SMD water unless another continuum is named, on B3LYP-D4's structures, which a learned potential proposed, and with B3LYP-D4's vibrations. Any CCSD(T) is Psi4 1.11's DLPNO, with MP2's correction to the basis limit and ωB97M-V's solvation. The separate reactants are the cluster alone, and the etchant with its waters, each at 1 mol/L but for water, which is pure. Every method's barrier is along the path whose top is the lowest found by ωB97M-V, though it may start from a minimum beside that path, and every method's highest free energy is on that same path, which needn't be the lowest by the other methods. These calculations missed their check against measurements. ωB97M-V's barriers are 13 kJ/mol (17%) off on average for molecules in water, and order 49 of 53 clearly different pairs rightly, but its differences are about as far off as the measured ones are large. Against films' etch rates it's 27 kJ/mol (30%) off for Si, Ge and their compounds, and 44 (54%) too low for metals' oxides. It orders only 24 of 35 clear pairs of films rightly, and wrongly makes nitride faster than silica in dilute HF, and Ge slower than Si in H₂O₂."]}, {"quantity": "the path's highest free energy above the separate reactants at 25 °C, in kJ/mol", "methods_and_checks": ["Each cluster is a free molecule, whose name gives the bond that breaks after a dash, or as atoms 1 and 2 of its SMILES, and one step's rate isn't a film's etch rate. The functionals' values are def2-TZVPD single points by PySCF 2.15.1, in SMD water unless another continuum is named, on B3LYP-D4's structures, which a learned potential proposed, and with B3LYP-D4's vibrations. Any CCSD(T) is Psi4 1.11's DLPNO, with MP2's correction to the basis limit and ωB97M-V's solvation. The separate reactants are the cluster alone, and the etchant with its waters, each at 1 mol/L but for water, which is pure. Every method's barrier is along the path whose top is the lowest found by ωB97M-V, though it may start from a minimum beside that path, and every method's highest free energy is on that same path, which needn't be the lowest by the other methods. These calculations missed their check against measurements. ωB97M-V's barriers are 13 kJ/mol (17%) off on average for molecules in water, and order 49 of 53 clearly different pairs rightly, but its differences are about as far off as the measured ones are large. Against films' etch rates it's 27 kJ/mol (30%) off for Si, Ge and their compounds, and 44 (54%) too low for metals' oxides. It orders only 24 of 35 clear pairs of films rightly, and wrongly makes nitride faster than silica in dilute HF, and Ge slower than Si in H₂O₂."], "members": [{"member": "Si(NH₂)₃–N(SiH₃)₂", "ωB97M-V": 87.6, "PBE0-D3(BJ)": 79.8, "r²SCAN-D4": 67.8, "LC-ωPBE-D3(BJ)": 95.6, "CCSD(T)": 92.6}, {"member": "Si(NH₂)F₂–N(SiH₃)₂", "ωB97M-V": 39.6, "PBE0-D3(BJ)": 45.7, "r²SCAN-D4": 34.5, "LC-ωPBE-D3(BJ)": 47.9, "ωB97M-V in C-PCM": 44.3}, {"member": "SiF₃–N(SiH₃)₂", "ωB97M-V": 35.3, "PBE0-D3(BJ)": 42.1, "r²SCAN-D4": 31.7, "LC-ωPBE-D3(BJ)": 43.2, "CCSD(T)": 43.5, "ωB97M-V in C-PCM": 36.7}]}]}